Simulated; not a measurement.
{"material": "I4/mcm Ta₂Ni(110) on C2/c CaGa₄O₇(20-1)", "family": "metals on semiconductors and insulators", "design": {"substrate": "CaGa4O7", "film": "Ta2Ni", "fit": 1}, "method": "One abrupt interface between two stoichiometric slabs in vacuum, at 0 K, with the film strained to the substrate. Indices are on the axes of each space group's standard setting. Each crystal was relaxed beforehand in r²SCAN+rVV10 in VASP. The learned potential PET-MAD ranked its faces and endings, and with D3 chose the arrangement, and but for magnetic metals and some other magnets set the film's thinning and inner displacements and each slab's far face, which DFT holds as they are. r²SCAN+rVV10 in our DFT code (PAW, 480 eV, dipole correction) relaxed up to 6 Å on each side of the interface, and the same atoms of each slab alone, for up to three pairs of endings. The values are those of the pair with the highest work of separation less the cost of its two cuts, which is the potential's less what the bare slabs gain in DFT. Band edges are those of the unstrained bulk crystals in HSE06, plus any spin–orbit shift from r²SCAN in VASP, lined up by the atoms' potentials in each slab's middle, and followed to the interface along any field there.", "check_against_measurements": {"summary": "The barriers were compared with published measurements on 249 pairs, whatever face was measured and with a pair's two barriers related by its measured gap, and were 0.45 eV off for electrons and 0.53 for holes (root mean square), with the largest misses on wide gaps. Their differences between two substrates under one metal beat predicting none, though for electrons only narrowly without the gaps of over 5 eV, but those between two metals on one substrate didn't: they were 0.44 eV off against 0.38, though 70% of those measured at 0.2 eV or more had the right sign. The works were compared with those of 62 pairs, mostly from liquid drops on ceramics or glass and then raised by 28% (the median by which the solid metals' calculated surface energies exceed their liquids' measured surface tensions), and were 0.76 J/m² too high on average, most of all on nitrides, SiC and diamond, and their differences were worse than predicting none (1.04 against 0.54 J/m²). The dipole is unchecked. Where two metals' barriers were calculated to differ by 0.65 eV or more, the measured difference was typically a third of that, so a ranking of metals is the calculation's, and may not hold in real contacts. The 25 electron barriers that were calculated at 0.6 eV or less, with 1.5 eV or more for holes, were 0.5 eV too low on average. About a fifth of the library was added after this comparison: most of its magnets, ordered alloys and semimetals, every crystal of over 24 atoms, and those with Pr, Nd or a noble gas. Eleven electron barriers with those metals, seven of them Cr's, were then 0.77 eV off, or 0.43 without Cr on BN, which was 2.2 eV too low. Three more were stopped unfinished.", "properties": {"electron barrier": {"bar": "missed, with an error in a change of substrate of 0.63 eV, against a bar of 0.40 and 1.31 for predicting no change", "least_change_taken_as_resolved": "0.65 eV"}, "hole barrier": {"bar": "missed, with an error in a change of substrate of 0.80 eV, against a bar of 0.40 and 1.71 for predicting no change", "least_change_taken_as_resolved": "0.8 eV"}}, "failed": {"a barrier's change between two metals on one substrate": "an error of 0.44 eV, against a bar of 0.40 and 0.38 for predicting no change", "work of separation": "an error in a change of 1.04 J/m², against a bar of 0.45 and 0.54 for predicting no change"}}, "known_limit": "Against measurements of liquid metals on crystals with a gap, this method's works of separation did worse than predicting no change. They are those of ideal, clean faces, and can be many times the measured ones, above all on diamond, SiC and nitrides.", "warnings": ["Nothing tests how far the two crystals would react in time, or whether this interface could be grown. Other faces, endings or oxygen contents can give very different values."], "caution": "Some of these results are doubtful; see the notes after them.", "substrate": {"formula": "CaGa4O7", "space_group": "C2/c", "lattice_lengths_A": [13.099, 9.117, 5.619], "face": "(20-1)", "cells_in_the_ending": 1, "outer_planes_before_relaxing": "Ga₂, O₂ at 0.6 Å, CaO₂ at 1.1 Å, O₂ at 1.6 Å (the cut goes through a plane of Ga₄, and leaves it partly filled, with Ga₂)", "on_the_relaxed_bare_face": "each element's outermost atom lies at a depth of 0.0 Å for O, 0.4 Å for Ga and 0.4 Å for Ca", "hse06_gap_eV": 4.48, "r2scan_rvv10_gap_without_spin_orbit_coupling_eV": 3.27, "spin_orbit_coupling_included": true, "bare_ionisation_energy_eV": 7.5, "bare_electron_affinity_eV": 3.02}, "film": {"formula": "Ta2Ni", "space_group": "I4/mcm", "lattice_lengths_A": [6.167, 6.167, 4.831], "face": "(110)", "cells_in_the_ending": 1, "outer_planes_before_relaxing": "Ta₂, Ta at 1.4 Å, Ni₂ at 2.2 Å, Ta at 3.0 Å", "on_the_relaxed_bare_face": "each element's outermost atom lies at a depth of 0.0 Å for Ta and 1.9 Å for Ni", "note": "The lattice lengths are the unstrained crystal's, and the bare levels the strained film's.", "bare_work_function_eV": 3.99}, "fit": "3 cells of Ta₂Ni(110) on 1 of CaGa₄O₇(20-1), with [1-1-3] along [112], in 68.0 Å² and 150 atoms; the film is strained by +4.5% and +2.9% in the plane and −3.3% along its normal", "values": {"electron_barrier_eV": 0.49, "hole_barrier_eV": 4.0, "work_of_separation_J_per_m2": 3.53, "shortest_distance_across_A": 1.94, "interface_dipole_eV": 0.49}, "standard_errors": {"electron_barrier_eV": 0.2, "hole_barrier_eV": 0.2, "interface_dipole_eV": 0.2}, "definitions": {"electron_barrier_eV": "The substrate's conduction edge less the Fermi level.", "hole_barrier_eV": "The Fermi level less the substrate's valence edge.", "work_of_separation_J_per_m2": "The energy to part the interface into two relaxed slabs, with the film still strained.", "shortest_distance_across_A": "The shortest distance between an atom of the substrate and one of the film.", "interface_dipole_eV": "How far joining raises the film's levels against the substrate's, from where a common vacuum level puts them.", "standard_errors": "Rough allowances for tied endings, a field in a slab, charge in r²SCAN's bands or a semimetal's gap on the k-mesh. They aren't statistical, and leave out the method's own error."}, "search": ["the learned potential PET-MAD, with D3's dispersion, relaxed 30 placings of 3 pairs of endings, and has a work of separation of 3.55 J/m² for this one", "CaGa₄O₇ ends, before relaxing and in one cell of its face, in Ga₂, O₂ at 0.6 Å, CaO₂ at 1.1 Å, O₂ at 1.6 Å (the cut goes through a plane of Ga₄, and leaves it partly filled, with Ga₂)", "Ta₂Ni ends, before relaxing and in one cell of its face, in Ta₂, Ta at 1.4 Å, Ni₂ at 2.2 Å, Ta at 3.0 Å"], "other_endings": ["in the same DFT with Ta₂Ni ending in Ta, Ni₂ at 0.8 Å, Ta at 1.6 Å, Ta₂ at 3.0 Å, which ranks 1.18 J/m² behind: electron barrier 1.13 eV, hole barrier 3.36 eV, dipole −0.07 eV and work of separation 2.36 J/m², with a bare work function of 4.07 eV for Ta₂Ni and Ta–O nearest across (its joined cell's furthest atom, of Ga, moved 1.16 Å; less sure, for a rearranged bare slab)", "in the same DFT with Ta₂Ni ending in Ni₂, Ta at 0.8 Å, Ta₂ at 2.2 Å, which ranks 1.36 J/m² behind: electron barrier 0.37 eV, hole barrier 4.11 eV, dipole +0.88 eV and work of separation 2.45 J/m², with a bare work function of 4.26 eV for Ta₂Ni and Ta–O nearest across (its joined cell's furthest atom, of Ni, moved 2.95 Å; less sure, for charge in r²SCAN's own bands, a rearranged joined cell and a rearranged bare slab)"], "bonding": "shortest distance across 1.94 Å (Ta–O, the film's atom first); contacts within 1.17 times their covalent radii and 0.7 Å of both atoms' shortest: Ta–O 10.3 per nm² at 1.94–2.27 Å, Ta–Ga 4.4 per nm² at 2.41–2.95 Å, Ta–Ca 1.5 per nm² at 3.47 Å", "structure": {"cell_A": [[8.737, 0.0, 0.0], [3.98, 7.778, 0.0], [0.0, 0.0, 44.8]], "symbols": "Ga Ga O O O Ca O O O O Ga Ga Ga Ga O O O Ca O O O O Ga Ga Ga Ga O O O Ca O O O O Ga Ga Ga Ga O O O Ca O O O O Ga Ga Ga Ga O O O Ca O O O O Ga Ga Ga Ga O O O Ca O O O O Ga Ga Ga Ga O O O Ca O O O O Ga Ga Ga Ga O O O Ca O O O O Ga Ga Ta Ni Ni Ta Ta Ta Ta Ni Ni Ta Ta Ta Ta Ni Ni Ta Ta Ta Ta Ni Ni Ta Ta Ta Ta Ni Ni Ta Ta Ta Ta Ni Ni Ta Ta Ta Ta Ni Ni Ta Ta Ta Ta Ni Ni Ta Ta Ta Ta Ni Ni Ta Ta Ta", "substrate_atoms": 96, "positions_from_the_learned_potential_A": [[7.33, 5.47, 7.73], [5.01, 7.26, 7.63], [6.1, 6.18, 6.71], [1.76, 1.06, 8.03], [3.52, 6.62, 8.29], [4.21, 1.07, 8.55], [8.73, 6.38, 8.39], [7.61, 4.02, 8.76], [4.65, 3.27, 9.05], [6.4, 1.18, 9.12], [6.32, 2.95, 9.62], [9.12, 5.04, 9.68], [11.44, 7.6, 9.57], [1.41, 1.77, 9.72], [10.17, 3.58, 9.93], [3.01, 1.19, 10.42], [8.84, 0.71, 10.57], [3.53, 4.3, 10.65], [10.7, 6.25, 10.62], [8.19, 5.68, 11.18], [6.59, 3.27, 11.42], [5.1, 5.8, 11.59], [6.69, 4.99, 12.03], [9.57, 6.57, 12.07], [4.61, 7.48, 12.06], [3.53, 1.27, 12.15], [5.1, 0.45, 12.54], [3.7, 3.01, 12.69], [2.01, 0.55, 12.97], [6.73, 1.92, 13.24], [11.94, 7.7, 13.24], [10.11, 5.5, 13.5], [7.18, 5.1, 13.79], [8.79, 2.7, 13.98], [8.82, 4.47, 14.4], [11.51, 6.37, 14.43], [1.27, 1.45, 14.44], [3.96, 3.34, 14.47], [3.99, 5.12, 14.88], [5.6, 2.72, 15.08], [2.67, 2.31, 15.36], [6.05, 5.89, 15.62], [0.84, 0.11, 15.62], [10.77, 7.27, 15.89], [9.07, 4.85, 16.17], [7.67, 7.37, 16.37], [9.26, 6.58, 16.78], [8.2, 0.34, 16.81], [3.13, 1.24, 16.82], [6.05, 2.78, 16.85], [7.64, 2.0, 17.27], [6.24, 4.52, 17.46], [4.54, 2.1, 17.75], [9.27, 3.47, 18.01], [1.75, 1.47, 18.01], [3.91, 7.05, 18.27], [9.72, 6.64, 18.56], [2.58, 4.25, 18.75], [11.35, 6.02, 19.17], [1.32, 0.14, 19.2], [3.8, 3.0, 19.21], [6.49, 4.89, 19.24], [6.52, 6.66, 19.65], [8.13, 4.27, 19.85], [5.2, 3.86, 20.13], [8.58, 7.44, 20.4], [3.37, 1.66, 20.4], [0.58, 1.0, 20.66], [11.55, 6.35, 20.94], [6.27, 1.11, 21.05], [7.82, 0.29, 21.5], [1.94, 1.87, 21.54], [5.81, 2.78, 21.49], [8.6, 4.39, 21.61], [10.19, 3.57, 21.89], [8.95, 6.13, 22.35], [7.13, 3.72, 22.49], [11.32, 5.24, 22.98], [4.79, 2.87, 23.02], [2.36, 0.82, 23.09], [8.2, 0.3, 23.29], [4.75, 5.64, 23.33], [5.08, 7.35, 23.87], [3.54, 1.98, 24.03], [5.95, 4.36, 23.82], [8.64, 6.73, 24.06], [4.54, 0.71, 24.97], [10.2, 6.38, 25.03], [6.99, 6.01, 24.46], [7.06, 1.1, 25.06], [6.23, 3.36, 25.38], [2.57, 3.44, 24.45], [4.68, 7.37, 25.75], [8.95, 2.17, 25.97], [2.78, 3.83, 26.2], [7.19, 5.87, 26.31], [4.72, 4.81, 38.09], [2.73, 0.92, 37.67], [4.85, 2.21, 37.67], [2.6, 3.51, 36.88], [5.46, 3.59, 35.56], [3.97, 6.02, 35.56], [2.6, 3.51, 34.19], [4.85, 2.21, 33.48], [2.73, 0.92, 33.48], [4.72, 4.8, 32.74], [3.35, 2.3, 31.39], [10.61, 4.73, 31.39], [4.71, 4.79, 30.04], [2.75, 0.91, 29.28], [4.85, 2.2, 29.25], [2.61, 3.48, 28.65], [5.5, 3.59, 27.19], [4.14, 6.08, 27.23], [9.22, 2.21, 38.09], [11.21, 6.1, 37.67], [4.59, 7.4, 37.67], [7.1, 0.92, 36.88], [1.22, 0.99, 35.56], [8.47, 3.43, 35.56], [7.1, 0.92, 34.19], [4.59, 7.4, 33.48], [11.21, 6.1, 33.48], [9.22, 2.21, 32.74], [11.82, 7.48, 31.37], [6.36, 2.13, 31.37], [9.19, 2.18, 29.98], [11.24, 6.09, 29.25], [4.59, 7.43, 29.26], [6.97, 0.84, 28.47], [1.33, 1.0, 27.18], [8.61, 3.52, 27.3], [8.96, 7.4, 38.09], [6.97, 3.51, 37.67], [9.09, 4.81, 37.67], [6.84, 6.1, 36.88], [9.7, 6.18, 35.56], [4.23, 0.83, 35.56], [6.84, 6.1, 34.19], [9.09, 4.81, 33.48], [6.97, 3.51, 33.48], [8.96, 7.4, 32.74], [7.58, 4.87, 31.39], [6.09, 7.32, 31.4], [8.99, 7.4, 30.01], [6.98, 3.48, 29.23], [9.12, 4.85, 29.3], [6.81, 6.11, 28.72], [9.91, 6.15, 27.01], [4.22, 0.8, 27.15]], "relaxed_positions_A": [[7.33, 5.47, 7.73], [5.01, 7.26, 7.63], [6.1, 6.18, 6.71], [1.76, 1.06, 8.03], [3.52, 6.62, 8.29], [4.21, 1.07, 8.55], [8.73, 6.38, 8.39], [7.61, 4.02, 8.76], [4.65, 3.27, 9.05], [6.4, 1.18, 9.12], [6.32, 2.95, 9.62], [9.12, 5.04, 9.68], [11.44, 7.6, 9.57], [1.41, 1.77, 9.72], [10.17, 3.58, 9.93], [3.01, 1.19, 10.42], [8.84, 0.71, 10.57], [3.53, 4.3, 10.65], [10.7, 6.25, 10.62], [8.19, 5.68, 11.18], [6.59, 3.27, 11.42], [5.1, 5.8, 11.59], [6.69, 4.99, 12.03], [9.57, 6.57, 12.07], [4.61, 7.48, 12.06], [3.53, 1.27, 12.15], [5.1, 0.45, 12.54], [3.7, 3.01, 12.69], [2.01, 0.55, 12.97], [6.73, 1.92, 13.24], [11.94, 7.7, 13.24], [10.11, 5.5, 13.5], [7.18, 5.1, 13.79], [8.79, 2.7, 13.98], [8.82, 4.47, 14.4], [11.51, 6.37, 14.43], [1.27, 1.45, 14.44], [3.96, 3.34, 14.47], [3.99, 5.12, 14.88], [5.6, 2.72, 15.08], [2.67, 2.31, 15.36], [6.05, 5.89, 15.62], [0.84, 0.11, 15.62], [10.77, 7.27, 15.89], [9.07, 4.85, 16.17], [7.67, 7.37, 16.37], [9.26, 6.58, 16.78], [8.2, 0.34, 16.81], [3.13, 1.24, 16.82], [6.05, 2.78, 16.85], [7.64, 2.0, 17.27], [6.24, 4.52, 17.46], [4.54, 2.1, 17.75], [9.27, 3.47, 18.01], [1.75, 1.47, 18.01], [3.91, 7.05, 18.27], [9.72, 6.64, 18.56], [2.58, 4.25, 18.75], [11.35, 6.02, 19.17], [1.32, 0.14, 19.2], [3.8, 3.0, 19.21], [6.49, 4.89, 19.24], [6.52, 6.66, 19.65], [8.13, 4.27, 19.85], [5.2, 3.86, 20.13], [8.58, 7.44, 20.4], [3.37, 1.66, 20.4], [0.57, 1.02, 20.64], [11.55, 6.35, 20.93], [6.27, 1.12, 21.0], [7.81, 0.3, 21.48], [1.94, 1.88, 21.55], [5.81, 2.78, 21.5], [8.6, 4.4, 21.62], [10.2, 3.59, 21.84], [8.96, 6.14, 22.33], [7.13, 3.72, 22.48], [11.31, 5.25, 23.0], [4.77, 2.87, 22.99], [2.35, 0.82, 23.07], [8.18, 0.3, 23.27], [4.75, 5.64, 23.3], [5.07, 7.35, 23.86], [3.54, 1.97, 24.02], [5.94, 4.36, 23.82], [8.63, 6.75, 24.05], [4.58, 0.71, 24.91], [10.16, 6.35, 25.05], [6.99, 6.02, 24.42], [7.08, 1.1, 25.07], [6.23, 3.36, 25.38], [2.58, 3.45, 24.41], [4.61, 7.36, 25.72], [8.93, 2.17, 25.96], [2.73, 3.77, 26.18], [6.99, 6.06, 26.28], [4.75, 4.78, 38.12], [2.76, 0.89, 37.7], [4.87, 2.19, 37.7], [2.63, 3.49, 36.91], [5.49, 3.56, 35.59], [4.0, 6.0, 35.59], [2.63, 3.49, 34.22], [4.88, 2.19, 33.51], [2.76, 0.89, 33.51], [4.75, 4.78, 32.77], [3.4, 2.24, 31.4], [10.64, 4.71, 31.41], [4.73, 4.76, 30.05], [2.76, 0.9, 29.28], [4.87, 2.18, 29.25], [2.61, 3.45, 28.62], [5.53, 3.64, 27.2], [4.13, 6.09, 27.24], [9.25, 2.19, 38.12], [11.24, 6.08, 37.7], [4.62, 7.38, 37.7], [7.13, 0.9, 36.91], [1.25, 0.97, 35.59], [8.5, 3.4, 35.59], [7.13, 0.89, 34.22], [4.62, 7.38, 33.51], [11.24, 6.08, 33.51], [9.25, 2.19, 32.77], [11.87, 7.45, 31.39], [6.38, 2.12, 31.39], [9.22, 2.16, 30.01], [11.26, 6.07, 29.27], [4.62, 7.41, 29.26], [6.99, 0.81, 28.53], [1.35, 1.03, 27.16], [8.63, 3.55, 27.3], [8.99, 7.38, 38.12], [7.0, 3.49, 37.7], [9.11, 4.78, 37.7], [6.87, 6.08, 36.91], [9.73, 6.16, 35.59], [4.26, 0.81, 35.59], [6.87, 6.08, 34.22], [9.12, 4.78, 33.51], [7.0, 3.49, 33.51], [8.99, 7.38, 32.77], [7.63, 4.84, 31.41], [6.11, 7.3, 31.41], [8.99, 7.37, 30.06], [7.0, 3.46, 29.25], [9.15, 4.84, 29.32], [6.86, 6.07, 28.69], [9.91, 6.15, 27.03], [4.22, 0.82, 27.15]], "largest_force_eV_per_A": 0.036}, "notes_on_the_results": {"warnings": ["CaGa₄O₇'s bare levels, and so the dipole, are those of its partly filled plane, and may be far from a real surface's. So may the line-up, where the crystals hardly bond.", "The Fermi level has reached r²SCAN's own conduction band, whose carriers hold it back, so the barriers are less sure. The edges are read just behind the relaxed atoms.", "The joined cell has rearranged, moving an atom of Ga in CaGa₄O₇ by 2.2 Å, and another search could end elsewhere.", "The crystals have begun to react or mix, and the values include that. These atoms have lost at least half of their shortest bonds to their own crystal, and are bonded to the other: 2 O of CaGa₄O₇ (from Ga to Ta) and 2 Ga of CaGa₄O₇ (from O to Ta).", "Alone, the slab of CaGa₄O₇ has rearranged, moving an atom of Ga by 1.9 Å. Its bare levels are that slab's, and the work is measured against it."]}, "run_times": ["structure search with the learned potential PET-MAD and D3 (150 atoms): 383 s on 16 vCPUs (Intel Xeon).", "r²SCAN+rVV10 potentials and edges of a bulk crystal in our DFT code (24 atoms): 10 s on 16 vCPUs (AMD EPYC).", "HSE06 band edges of a bulk crystal in our DFT code (24 atoms): 11 s on 60 vCPUs (AMD EPYC).", "r²SCAN+rVV10 relaxation of a slab in our DFT code, 7 runs (54 to 150 atoms): 53 to 535 s each on 16 vCPUs (Intel Xeon).", "r²SCAN+rVV10 single point of a slab in our DFT code, 7 runs (54 to 150 atoms): 77 to 564 s each on 16 vCPUs (Intel Xeon)."]}